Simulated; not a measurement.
{"formula": "Ba4GdTc3O12", "space_group": "C2/m", "property": "altermagnetism and spin splitting", "method": {"name": "r²SCAN", "program": "dft", "known_error": "Its classing of a given order agreed with a second analysis for all 137 antiferromagnets in our tests, so it is as sure as the calculated order and structure."}, "notes": ["These values belong to the calculated collinear order, which may well not be the real one, and another order would have others.", "The remaining notes are on the crystal's structure and ground state.", "Without a U, r²SCAN can turn an insulating oxide or halide with moments into a metal.", "r²SCAN can give a metal moments that are too large, or that the real one lacks, and can choose the wrong order."], "caution": "The crystal's structure or ground state is in some doubt; see the notes after the results.", "structure": {"cell": {"a": 10.338, "b": 5.925, "c": 10.248, "beta": 107.74}, "sites": [["Ba", "4i", 0.1327, 0, 0.3958], ["Ba", "4i", 0.2852, 0, 0.8458], ["Gd", "2a", 0, 0, 0], ["Tc", "2d", 0, 0.5, 0.5], ["Tc", "4i", 0.4042, 0, 0.2381], ["O", "4i", 0.2098, 0, 0.1488], ["O", "4i", 0.3933, 0, 0.6359], ["O", "8j", 0.0622, 0.2664, 0.8746], ["O", "8j", 0.1225, 0.2678, 0.6218]], "relaxed_in": "r²SCAN", "starting_structure": "a guess, made by putting other elements into another crystal's structure, and relaxing or resizing it with learned potentials"}, "values": {"is_altermagnet": false, "largest_spin_moment_within_a_sphere_μB": 6.82}, "ground_state": {"method": "r²SCAN", "program": "dft", "energy_above_hull_meV_per_atom": 24, "magnetic_order": "antiferromagnetic", "kind_of_order_is_decided_in_this_method": false}, "notes_on_the_results": {"notes": ["In the calculated order, Tc spins are opposed in all of the Tc1–Tc2 pairs at 2.56 Å. In the calculated order, Gd spins are parallel out to 5.92 Å, and opposed in all of the Gd–Gd pairs at 5.96 Å. An element's sites are numbered as they come in the structure. The real crystal's pattern can be another.", "It isn't an altermagnet, since a translation takes one spin's atoms to the other's, which makes the two spins' bands the same at every k-point. None of the orders that were searched is one.", "The remaining notes are on the crystal's structure and ground state.", "The crystal's relaxation began in space group R-3m with 20 atoms in the primitive cell, and didn't keep that symmetry.", "The magnetic order is undecided, since the lowest states are too close to rank with confidence.", "The magnetic order is in doubt, since the runs that ranked the orders may have filled the orbitals differently.", "The ground state's Fermi level lies about 0.3 eV below a gap of about 0.7 eV, with 2 holes between them for every 40 atoms."]}}